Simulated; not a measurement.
{"series": "The slip by 1/6[1 1 -2] on (1 1 1), in the glide set in zinc-blende AlSb, by free carriers", "what_changes": "the free carriers", "about": "These values are gathered from the members' own records, and the series may have further members that aren't given here. A pair of members is compared in the methods that have both. The methods disagree on it if two put it in opposite orders, each by more than any stated margin, and it's otherwise too close to tell if one is within that margin. Signs are counted likewise. A percentage is null where the mean size is within the margin. Agreement between methods doesn't show that they're right.", "quantities": [{"quantity": "the highest energy on the straight path, in mJ/m²", "methods_and_checks": [{"for": ["10×10²⁰ free electrons per cm³", "2×10²⁰ free electrons per cm³", "2×10²⁰ free holes per cm³", "10×10²⁰ free holes per cm³"], "about": "r²SCAN relaxed a member in the DFT code, with plane waves and PAW, and any other functional is a single point on that structure, scaled to its own volume but for HSE06 and TASK. The carriers have a uniform background of opposite charge in place of dopants, in the neutral crystal's lattice. The smearing weakens their binding, and a deep level can draw only on the carriers of this short cell. The energy of slip hasn't been checked against measurements. The effect of strain or of carriers hasn't been checked against measurements."}, {"for": ["none"], "about": "r²SCAN relaxed a member in the DFT code, with plane waves and PAW, and any other functional is a single point on that structure, scaled to its own volume but for HSE06 and TASK. The energy of slip hasn't been checked against measurements."}], "members": [{"member": "10×10²⁰ free electrons per cm³", "r2SCAN": 1091.0, "HSE06": 1103.0, "PBEsol": 1065.0, "LDA": 1096.0}, {"member": "2×10²⁰ free electrons per cm³", "r2SCAN": 1123.0, "HSE06": 1136.0, "PBEsol": 1093.0, "LDA": 1123.0}, {"member": "none", "r2SCAN": 1130.0, "HSE06": 1143.0, "PBEsol": 1097.0, "LDA": 1127.0}, {"member": "2×10²⁰ free holes per cm³", "r2SCAN": 1046.0, "HSE06": 1052.0, "PBEsol": 1018.0, "LDA": 1047.0}, {"member": "10×10²⁰ free holes per cm³", "r2SCAN": 845.0, "HSE06": 815.0, "PBEsol": 824.0, "LDA": 853.0}], "agreement": {"margin": 5.0, "all methods": {"on_each_member's_sign": {"agree": 5, "disagree": 0}, "on_each_pair's_order": {"agree": 9, "disagree": 0, "too_close_to_tell": 1}}, "HSE06 against r2SCAN": {"on_each_member's_sign": {"agree": 5, "disagree": 0}, "on_each_pair's_order": {"agree": 10, "disagree": 0}, "mean_difference": 2.8, "mean_absolute_difference_as_percent_of_the_mean_size": 1.4, "mean_absolute_difference_in_changes_between_members_as_percent_of_their_mean_size": 14.4}, "PBEsol against r2SCAN": {"on_each_member's_sign": {"agree": 5, "disagree": 0}, "on_each_pair's_order": {"agree": 9, "disagree": 0, "too_close_to_tell": 1}, "mean_difference": -27.6, "mean_absolute_difference_as_percent_of_the_mean_size": 2.6, "mean_absolute_difference_in_changes_between_members_as_percent_of_their_mean_size": 4.3}, "LDA against r2SCAN": {"on_each_member's_sign": {"agree": 5, "disagree": 0}, "on_each_pair's_order": {"agree": 9, "disagree": 0, "too_close_to_tell": 1}, "mean_difference": 2.2, "mean_absolute_difference_as_percent_of_the_mean_size": 0.3, "mean_absolute_difference_in_changes_between_members_as_percent_of_their_mean_size": 4.2}}}]}